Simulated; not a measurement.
{"material": "amorphous As₃₆Ge₁₃Te₅₁", "family": "chalcogenide glasses", "design": {"Ge": 13, "As": 36, "Sb": 0, "Si": 0, "Ga": 0, "chalcogens": {"Te": 100}}, "nominal_atomic_percent": {"As": 36, "Ge": 13, "Te": 51.0}, "method": "One small cell of this glass, which a learned potential quenched from the melt. r²SCAN-D3 in the DFT code relaxed the atoms without spin, in a cell whose volume the potential had set, and HSE06 was run on the result. A gap lies between a cell's highest filled and lowest empty levels at Γ. The gap without tail states leaves about four orbitals per hundred atoms out of each band. The formation energy is from the elements' crystals, with no correction. The quench is many orders of magnitude faster than any real melt's, and the glass has no hydrogen or pores, so a deposited film may be denser or lighter. This composition may crystallise or unmix when it is really melted. In tests r²SCAN-D3 lowered the potential's resting cells by 20 to 75 meV/atom, so the potential's structures are approximate.", "check_against_measurements": "None of these values has been checked against measurements.", "atoms_in_the_cell": {"As": 30, "Ge": 11, "Te": 42}, "shows_crystalline_order": false, "formation_energy_ev_per_atom": 0.097, "r2scan_gap_ev": 0.504, "r2scan_gap_without_tail_states_ev": 0.991, "hse06_gap_ev": 0.701, "hse06_gap_without_tail_states_ev": 1.319, "relaxation": {"converged": true, "steps": 13, "energy_change_ev": -2.605, "largest_force_left_ev_per_angstrom": 0.045}, "structure_from_the_learned_potential": {"cubic_cell_side_angstrom": 13.91, "positions_angstrom": {"As": [[6.263, 5.749, 7.614], [10.417, 6.359, 5.786], [7.764, 0.185, 6.077], [7.425, 10.413, 11.341], [0.084, 4.677, 6.716], [6.813, 5.452, 5.208], [1.651, 3.329, 0.693], [7.739, 6.932, 0.802], [8.321, 7.366, 4.756], [9.86, 7.471, 7.955], [5.314, 0.098, 6.401], [2.841, 4.902, 4.123], [5.988, 10.705, 5.366], [13.85, 3.462, 8.925], [0.628, 6.078, 3.796], [2.539, 4.315, 6.514], [7.465, 0.243, 12.342], [3.768, 0.889, 12.182], [2.891, 6.401, 7.882], [9.446, 10.533, 6.211], [8.041, 11.997, 4.742], [7.91, 6.325, 12.244], [7.359, 0.488, 9.848], [0.876, 8.039, 5.313], [11.538, 13.114, 5.529], [7.787, 1.778, 4.112], [7.939, 8.656, 6.853], [9.961, 8.122, 0.716], [0.483, 6.976, 7.545], [13.392, 11.395, 5.197]], "Ge": [[12.266, 0.693, 3.682], [4.703, 6.536, 4.429], [4.817, 0.59, 1.972], [0.223, 5.252, 0.057], [13.568, 13.861, 0.588], [10.621, 4.469, 2.1], [1.788, 2.392, 12.312], [13.567, 12.319, 8.682], [8.034, 11.516, 0.779], [0.29, 5.864, 11.534], [0.661, 11.707, 2.984]], "Te": [[8.036, 4.504, 1.792], [11.026, 0.233, 1.463], [9.376, 11.751, 8.541], [6.093, 10.164, 13.619], [12.615, 0.568, 7.476], [2.515, 9.043, 12.57], [12.288, 9.014, 5.141], [5.811, 2.641, 10.159], [5.254, 7.977, 2.404], [5.705, 3.117, 7.472], [5.363, 2.466, 13.704], [5.387, 6.665, 11.614], [2.858, 10.323, 2.806], [13.393, 11.202, 0.754], [11.745, 10.538, 9.346], [0.96, 0.443, 3.214], [1.127, 12.807, 10.802], [8.557, 5.378, 8.903], [7.462, 13.908, 1.94], [0.234, 8.453, 11.148], [3.138, 13.107, 0.141], [9.84, 3.861, 6.477], [11.387, 6.903, 2.537], [9.428, 10.079, 2.426], [9.227, 8.459, 11.382], [11.675, 3.208, 4.216], [9.398, 12.252, 12.527], [5.546, 11.724, 7.745], [2.179, 4.286, 10.389], [5.617, 8.687, 9.712], [1.383, 11.279, 7.025], [13.441, 1.06, 11.736], [11.815, 3.93, 13.794], [9.176, 2.274, 12.463], [9.677, 1.722, 9.824], [12.142, 5.046, 10.101], [3.492, 10.527, 10.403], [1.143, 7.321, 1.511], [3.813, 4.72, 0.417], [5.262, 2.445, 4.025], [3.972, 8.232, 6.283], [4.265, 12.421, 4.221]]}}, "structure_relaxed_by_dft": {"cubic_cell_side_angstrom": 13.91, "positions_angstrom": {"As": [[6.201, 5.651, 7.557], [10.489, 6.291, 5.847], [7.672, 0.139, 5.83], [6.997, 10.035, 11.066], [13.89, 5.119, 6.976], [6.867, 5.423, 5.193], [1.509, 3.288, 0.741], [8.096, 6.813, 0.624], [8.437, 7.28, 4.764], [9.943, 7.44, 7.997], [5.243, 0.065, 6.215], [2.812, 5.0, 4.372], [5.977, 10.661, 5.258], [13.829, 3.745, 9.016], [0.768, 6.326, 3.939], [2.409, 4.548, 6.757], [7.414, 0.251, 12.188], [3.62, 0.906, 12.162], [2.804, 6.683, 8.051], [9.498, 10.571, 6.145], [8.009, 11.882, 4.637], [8.531, 6.182, 12.179], [7.512, 0.545, 9.667], [0.957, 8.36, 5.351], [11.604, 13.213, 5.624], [7.654, 1.671, 3.878], [8.072, 8.629, 6.82], [10.266, 8.057, 0.742], [0.454, 7.466, 7.625], [13.401, 11.545, 4.961]], "Ge": [[12.292, 0.782, 3.716], [4.739, 6.566, 4.561], [4.684, 0.454, 1.913], [0.04, 5.232, 0.41], [13.598, 0.084, 0.532], [10.77, 4.467, 2.25], [1.552, 2.349, 12.343], [13.633, 12.366, 8.666], [7.71, 11.417, 0.569], [0.095, 5.851, 11.909], [0.929, 11.64, 2.687]], "Te": [[8.174, 4.524, 1.899], [10.994, 0.394, 1.57], [9.352, 11.752, 8.49], [5.798, 9.909, 13.37], [12.677, 0.659, 7.586], [2.606, 8.901, 12.254], [12.296, 9.169, 5.198], [5.813, 2.542, 10.005], [5.328, 7.869, 2.404], [5.673, 3.054, 7.301], [5.151, 2.497, 13.703], [5.916, 6.18, 11.735], [3.156, 9.688, 2.619], [13.33, 11.293, 0.627], [11.73, 10.716, 9.384], [0.975, 0.398, 3.325], [1.358, 12.556, 10.715], [8.524, 5.318, 8.802], [7.425, 0.071, 1.602], [13.864, 8.414, 11.685], [3.067, 13.056, 0.101], [9.95, 3.863, 6.757], [11.508, 6.897, 2.706], [9.271, 10.075, 2.218], [9.22, 8.736, 11.637], [11.964, 3.34, 4.387], [9.221, 12.258, 12.463], [5.626, 11.732, 7.631], [2.017, 4.424, 10.612], [5.858, 8.045, 9.762], [1.324, 11.531, 6.806], [13.312, 1.08, 11.626], [11.79, 3.777, 0.011], [8.886, 2.436, 12.479], [9.89, 1.675, 9.981], [11.994, 4.976, 10.438], [3.126, 10.404, 9.992], [1.227, 7.476, 1.611], [3.624, 4.767, 0.453], [5.235, 2.449, 3.923], [4.023, 8.284, 6.415], [4.276, 12.396, 4.2]]}}, "run_times": ["a learned potential's quench at 0.5 K/ps in LAMMPS, 4 melts to a run, 4 runs (400 atoms): 5,822 to 5,926 s each on 4 vCPUs (AMD EPYC).", "a learned potential's quench of 6 small cells in LAMMPS (78 atoms): 181 s on 4 vCPUs (AMD EPYC).", "r²SCAN-D3 relaxation, 6 runs (78 to 83 atoms): 235 to 679 s each on 16 vCPUs (Intel Xeon).", "r²SCAN-D3 single point, 6 runs (78 to 83 atoms): 12 to 25 s each on 16 vCPUs (Intel Xeon).", "HSE06 single point, 6 runs (78 to 83 atoms): 36 to 82 s each on 16 vCPUs (Intel Xeon)."]}